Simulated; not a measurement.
{"film": "amorphous In–Ga–Zn oxide (In:Ga:Zn = 10:1:1)", "defect": "one F in place of an O", "series": "F atoms in place of O in amorphous In–Ga–Zn oxide (In:Ga:Zn = 10:1:1), from site to site", "method": "Plane-wave PAW DFT in our DFT code, at the one k-point (¼, ¼, ¼) and at the film's own fixed lattice. r²SCAN found the structures, with the middle of a smooth cutoff at 330 eV in the searches and then at 540 eV. HSE06, DD-PBE0 and HISS are single points at those structures, at 510 eV. DD-PBE0 has 1/ε∞ = 0.25 of exact exchange, by the film's calculated ε∞, and HISS is a double range-separated hybrid. An even number of electrons was relaxed without spin, and then tested for a lower magnetic state in r²SCAN, but not in the hybrids. \"HSE06, relaxed\" is no single point, but has each structure converged again in HSE06. At each charge DFT relaxed starting structures about the site. Where a first round of those gave a form of the wanted sort, with an even number of electrons, a learned potential proposed more. The lowest form of that sort was taken, which needn't be the lowest in the cell. Where hops were searched, it then settled, step by step, into any lower minimum that it reaches with its charge kept, either over less than 0.2 eV or, if that minimum is no hop away, by a way no higher than its lowest hop. The film wasn't annealed about it. At +1 it's the ion F⁻ at the chosen O's site, or within 2.5 Å of it. At −1, r²SCAN searched for a form that traps two further electrons on metals, of which one lies within 4.2 Å of that site or of the ion. Where there is none, or the level (+1/−1) lies over the conduction edge, it's a shallow donor as far as this search shows, and any such trap is at most metastable. Its starts had the ion at or beside its site, so that form and level are for an ion that has had no time to diffuse away. Parting into a neutral vacancy and a distant ion is often lower, and is estimated apart, where both were calculated. That adds the vacancy's formation energy to that of the added ion that is its cell's lowest in r²SCAN, with no interaction or barrier. Charge 0 wasn't searched, since all three traps of one electron that we tested gave it to the band in a larger cell. A hop moves the defect by over 1.5 Å, or changes which anions are bonded to each other. It keeps its charge all the way, and in r²SCAN has a barrier back of at least 0.15 eV. Ways on which the charge leaves for a band weren't aimed at, and don't count. A move of under 2.5 Å counts only if the ion both loses a metal and gains one. Changing places with an O was hardly searched. A hop may only cross the void that it's in, and leaving that can take several times as much, so the lowest doesn't show how mobile it is. Its hops were aimed at places between the film's atoms. Most leave its own site vacant, though an O may move in. Those by way of a second vacancy, which may be far lower, weren't searched. A hop's barrier is r²SCAN's highest saddle over the start, with no zero-point energy or correction for images. Where it has several, those within 0.1 eV of that one were tested too, and some lower ones, as where its prefactor is large. Its rate adds the waiting time over any of them that lengthens the wait by a quarter or more in some method. An untested one may still be the slowest. A rate is along that one way, and counts no time in any minimum but the start. A hop's end may fall further. A single hop may be undone, so these aren't the activation energies of diffusion. Climbing-image nudged elastic bands (NEBs) ran towards the likeliest neighbouring minima. A saddle was sought at each hump, and any that converged was relaxed down both sides, until saddles, or NEBs with no hump, joined the two ends, or a few rounds had run. The lowest hops found are given, with each sort of end in turn. Rates are from harmonic transition-state theory with quantum modes and no thermal expansion, times Skodje and Truhlar's tunnelling factor for a parabolic barrier. A prefactor is one saddle's rate divided by exp(−barrier/kT), so it includes the zero-point energy, which the barrier leaves out. Every method's rate has r²SCAN's prefactor, in which any other mode within 15 cm⁻¹ of zero counts as 15. The modes are the whole cell's, at the lower cutoff. Structures and charges are r²SCAN's. A way that was still unjoined after a few rounds of NEBs was dropped, unless those put it under every joined hop, in which case more were run. In, Ga and Zn count as bonded to O, F or N within 2.65, 2.35 and 2.5 Å, and to Cl within 0.35 more. Two anions are bonded within 2.1 Å, or 2.3 with Cl. A metal's count of O leaves out an added O₂. Its bond to O is broken or made if it passes that length by 0.15 Å on both sides.", "film's_making": "The film is modelled by 7 cubic, periodic and stoichiometric cells of 177 atoms, with no surface and no hydrogen of their own. A learned potential cooled each from a melt, at 30 K/ps from 1,900 to 700 K, at no pressure. Most compositions were cooled more slowly, but those like this one then tend to crystallise. 1 more of this film's cells was dropped for beginning to crystallise. r²SCAN relaxed the cells to zero pressure, though a cube keeps a shear stress of about 1 GPa, and aged them: it put a vacancy (neutral, and +2) or a proton at each O, or a hydride beside each metal atom, relaxed, undid that and relaxed again, and kept any form that was over 0.04 eV lower with no O–O or metal–metal bond. A wider search can still find lower ones. A sputtered or ALD film isn't made so, and its structure may differ.", "known_errors": "At 14 sites of seven such defects in two compositions, r²SCAN's search was repeated with about twice the starts and paths. Two, of F and Cl in an O's place, found lower starts and hadn't ended. Of the others' 14 lowest barriers, eight stayed within 0.05 eV, and six fell, by 3 to 23%, so a lower hop is often missed. Converged again in cells four times as large, in r²SCAN at the lower cutoff, 13 barriers moved by 0.06 eV (root mean square; 4% of their mean), and one of them by about 20%. Another, which moves 26 atoms, didn't converge there. At the same structures, 94 r²SCAN barriers, none of them O₂'s, differed in VASP by 0.05 eV (root mean square; 4% of their mean), and the oxide ion's by 9%. Against the RPA at the same structures, 131 barriers of F, Cl, N₂ and the oxide ion differed by 8% in r²SCAN, 4% in HSE06, 5% in DD-PBE0 and 14% in HISS (root mean squares, over their mean of 1.3 eV). These defects' prefactors weren't tested, and nor was the harmonic approximation.", "lab_check": "We know of no measured barrier or rate that is surely this defect's, so these values are unchecked.", "cell": {"atoms": "In60 Ga6 Zn6 O105", "side_Å": 13.35, "film's_density_g/cm³": 6.57}, "site": "cell 5, site 167 (In3Zn), an O that was chosen at random, apart from its cell's others", "charges": [{"charge": "+1", "start": {"it_is": "a fluoride ion", "its_anions": [{"atom": "F", "its_metals_(and_how_many_O_each_has)": "Zn at 2.00 Å (4 O), In at 2.21 Å (5 O), In at 2.45 Å (5 O)", "Bader_charge_e": -0.81}]}, "search": "36 relaxations at neighbouring places, 31 NEBs and 31 saddles, some of which may be the same", "hops": [{"hop": "F moves to another place", "its_move_Å": 3.18, "its_metals": {"kept": "In", "lost": "InZn", "gained": "In2"}, "from_its_site_at_the_start_and_the_end_Å": [0.7, 3.5], "an_O_ends_within_1_Å_of_where_it_was": false, "saddles_on_the_way": 5, "film's_change": {"furthest_move": "F by 3.18 Å", "move_over_0.5_Å": "1 F, 10 O, 3 In and 1 Ga", "bonds_broken": "10 In–O and 1 Zn–O", "bonds_made": "8 In–O and 1 Zn–O"}, "saddle": {"its_unstable_mode_moves_most": "F", "its_anions": [{"atom": "F", "its_metals_(and_how_many_O_each_has)": "In at 2.13 Å (4 O), Zn at 2.39 Å (4 O), In at 2.55 Å (4 O)", "Bader_charge_e": -0.8}], "atoms_within_3.5_Å_of_the_moving_F_xyz": "F 0.00 0.00 0.00; In -2.07 0.00 -0.52; Zn 2.04 1.16 -0.46; In 0.15 0.91 2.38; O -1.94 -1.37 0.97; Zn 1.73 -1.76 0.85; O 0.75 2.11 -1.54; O 1.03 -0.95 2.44; O 1.46 2.07 1.29; O 2.94 -0.41 0.25; O -2.28 1.97 -1.06", "imaginary_wavenumber_cm⁻¹": 98}, "end": {"it_is": "a fluoride ion", "its_anions": [{"atom": "F", "its_metals_(and_how_many_O_each_has)": "In at 2.15 Å (4 O), In at 2.17 Å (4 O), In at 2.60 Å (5 O)", "Bader_charge_e": -0.8}]}, "end_over_the_start_eV": {"r²SCAN": 1.27, "HSE06": 1.26, "DD-PBE0": 1.26, "HISS": 1.17, "HSE06, relaxed": 1.24}, "barrier_eV": {"r²SCAN": 1.68, "HSE06": 1.63, "DD-PBE0": 1.63, "HISS": 1.57, "HSE06, relaxed": 1.61}, "barrier's_range_across_methods": {"eV": 0.1, "percent_of_their_mean": 6}, "zero-point_change_eV": 0.01, "rates": {"100 °C": {"prefactor_THz": 5.8, "log10_of_the_rate_per_second": {"r²SCAN": -9.9, "HSE06": -9.2, "DD-PBE0": -9.2, "HISS": -8.5, "HSE06, relaxed": -8.9}, "range_in_decades": 1.4}, "250 °C": {"prefactor_THz": 6.7, "log10_of_the_rate_per_second": {"r²SCAN": -3.3, "HSE06": -2.8, "DD-PBE0": -2.9, "HISS": -2.3, "HSE06, relaxed": -2.6}, "range_in_decades": 1.0}, "400 °C": {"prefactor_THz": 7.1, "log10_of_the_rate_per_second": {"r²SCAN": 0.3, "HSE06": 0.7, "DD-PBE0": 0.7, "HISS": 1.1, "HSE06, relaxed": 0.8}, "range_in_decades": 0.8}}, "notes": ["Much of the cell rearranges on the way, so its barrier and prefactor may depend strongly on the cell's size."]}], "barriers_of_the_other_hops_that_were_found,_in_r²SCAN_at_the_lower_cutoff_eV": [1.96, 2.08, 2.11, 2.49, 2.51], "notes": ["While its hops were searched, it settled 0.12 eV under the first search's lowest form, in r²SCAN, and they start from there."]}], "note_on_the_runs": "A run of rough relaxations has up to four, with the time of all and the steps of the longest.", "run_times": ["rough r²SCAN relaxations of a search, in our DFT code, 10 runs (177 atoms): 457 to 2,537 s each on 4 vCPUs (AMD EPYC, Intel Xeon).", "rough r²SCAN bands, with their saddles and descents, in our DFT code, 31 runs (177 atoms): 253 to 12,319 s each on 4 vCPUs (AMD EPYC, AMD EPYC 9755, Intel Xeon).", "r²SCAN saddle search and single point, in our DFT code (177 atoms): 352 s on 8 vCPUs (AMD EPYC 9755).", "single points in HSE06, DD-PBE0, HISS, with the search for lower states, in our DFT code, 2 runs (177 atoms): 51 to 55 s each on one H100.", "HSE06 saddle search and single point, in our DFT code (177 atoms): 37 s on one H100.", "r²SCAN relaxation and single point, in our DFT code (177 atoms): 351 s on 8 vCPUs (AMD EPYC 9755).", "HSE06 relaxation and single point, in our DFT code (177 atoms): 28 s on one H100.", "the whole cell's rough r²SCAN force constants, by finite differences, in our DFT code, 2 runs (177 atoms): 234 to 263 s each on one H100."]}